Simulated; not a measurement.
{"solid": "Ti3P", "about": "A crystal that was tested as a rival to conductors in their atomic layer deposition. It may be unstable, or no solid at these temperatures. It was relaxed from a database's structure, with no shaking. No other forms were searched, so this needn't be the lowest or the usual one.", "method": "Plane-wave PAW DFT, with no Hubbard U or spin–orbit coupling. rev-vdW-DF2 made the structures, and the other functionals are single points on those. Each energy had a search for lower electronic states, and is extrapolated to no smearing. optB88-vdW is close kin to rev-vdW-DF2, so their agreement shows little, and RPBE has no dispersion, which leaves layered and molecular crystals strained or unbound. Every functional's thermal terms come from rev-vdW-DF2's harmonic phonons (by phonopy), at a fixed volume, with no electronic, magnetic or configurational entropy. Melting, sublimation and other changes of phase are ignored.", "lab_check": "This sort of solid hasn't been checked against measurements here.", "formation_in_eV_an_atom": {"from": "solid Ti and black phosphorus", "static_energy": {"rev-vdW-DF2": -0.886, "r²SCAN+rVV10": -0.958, "optB88-vdW": -0.859, "RPBE": -0.852}, "agreement_on_that": "The methods agree on the sign, and range over 0.11 eV an atom, or 12% of their mean.", "enthalpy_at_298_K": {"rev-vdW-DF2": -0.884, "r²SCAN+rVV10": -0.956, "optB88-vdW": -0.857, "RPBE": -0.849}, "free_energy_at_200_°C": {"rev-vdW-DF2": -0.86, "r²SCAN+rVV10": -0.933, "optB88-vdW": -0.834, "RPBE": -0.826}, "free_energy_at_300_°C": {"rev-vdW-DF2": -0.855, "r²SCAN+rVV10": -0.928, "optB88-vdW": -0.828, "RPBE": -0.821}, "free_energy_at_400_°C": {"rev-vdW-DF2": -0.85, "r²SCAN+rVV10": -0.923, "optB88-vdW": -0.823, "RPBE": -0.816}}, "in_rev-vdW-DF2": {"space_group": "P4_2/n (86)", "volume_in_Å³_an_atom": 15.21, "shortest_distances_in_Å": {"P–Ti": 2.475, "Ti–Ti": 2.674}, "structure": {"cell": {"a_Å": 9.911, "b_Å": 9.911, "c_Å": 4.957, "alpha": 90.0, "beta": 90.0, "gamma": 90.0}, "fractional_positions": "Ti 0.8604 0.9720 0.2816; Ti 0.5280 0.3604 0.7816; Ti 0.4720 0.6396 0.7816; Ti 0.1396 0.0280 0.2816; Ti 0.6396 0.5280 0.2184; Ti 0.9720 0.1396 0.7184; Ti 0.0280 0.8604 0.7184; Ti 0.3604 0.4720 0.2184; Ti 0.2838 0.8189 0.0098; Ti 0.6811 0.7838 0.5098; Ti 0.3189 0.2162 0.5098; Ti 0.7162 0.1811 0.0098; Ti 0.2162 0.6811 0.4902; Ti 0.8189 0.7162 0.9902; Ti 0.1811 0.2838 0.9902; Ti 0.7838 0.3189 0.4902; Ti 0.3937 0.9170 0.5361; Ti 0.5830 0.8937 0.0361; Ti 0.4170 0.1063 0.0361; Ti 0.6063 0.0830 0.5361; Ti 0.1063 0.5830 0.9639; Ti 0.9170 0.6063 0.4639; Ti 0.0830 0.3937 0.4639; Ti 0.8937 0.4170 0.9639; P 0.2933 0.4588 0.7135; P 0.0412 0.7933 0.2135; P 0.9588 0.2067 0.2135; P 0.7067 0.5412 0.7135; P 0.2067 0.0412 0.7865; P 0.4588 0.7067 0.2865; P 0.5412 0.2933 0.2865; P 0.7933 0.9588 0.7865"}, "phonons": {"atoms_in_the_supercell": 64, "highest_in_cm⁻¹_with_no_LO–TO_splitting": 406, "zero_point_energy_in_eV_an_atom": 0.045, "entropy_at_298_K_in_J/K_a_mole_of_formula_units": 96.0}}, "moments_in_μB": {"r²SCAN+rVV10": {"largest_on_an_atom": 0.36, "net_a_formula_unit": 0.0}}, "doubts": ["Only collinear magnetic orders that fit this cell were searched."], "run_times": ["rev-vdW-DF2 relaxation of a crystal (32 atoms): 21 s on 16 vCPUs (AMD EPYC).", "rev-vdW-DF2 single point, with a search for lower electronic states (32 atoms): 53 s on 16 vCPUs (AMD EPYC).", "r²SCAN+rVV10 single point, with a search for lower electronic states (32 atoms): 400 s on 16 vCPUs (AMD EPYC).", "optB88-vdW single point, with a search for lower electronic states (32 atoms): 66 s on 16 vCPUs (AMD EPYC).", "RPBE single point, with a search for lower electronic states (32 atoms): 46 s on 16 vCPUs (AMD EPYC).", "rev-vdW-DF2 forces for phonopy's finite displacements, in the DFT code (64 atoms): 704 s on 16 vCPUs (AMD EPYC)."]}